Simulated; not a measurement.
{"material": "Fd-3m YPt₂(100) on Fm-3m CaO(100)", "family": "metals on semiconductors and insulators", "design": {"substrate": "CaO", "film": "YPt2", "fit": 1}, "method": "One abrupt interface between two stoichiometric slabs in vacuum, at 0 K, with the film strained to the substrate. Indices are on the axes of each space group's standard setting. Each crystal was relaxed beforehand in r²SCAN+rVV10 in VASP. The learned potential PET-MAD ranked its faces and endings, and with D3 chose the arrangement, and but for magnetic metals and some other magnets set the film's thinning and inner displacements and each slab's far face, which DFT holds as they are. r²SCAN+rVV10 in our DFT code (PAW, 480 eV, dipole correction) relaxed up to 6 Å on each side of the interface, and the same atoms of each slab alone, for up to three pairs of endings. The values are those of the pair with the highest work of separation less the cost of its two cuts, which is the potential's less what the bare slabs gain in DFT. Band edges are those of the unstrained bulk crystals in HSE06, plus any spin–orbit shift from r²SCAN in VASP, lined up by the atoms' potentials in each slab's middle, and followed to the interface along any field there.", "check_against_measurements": {"summary": "The barriers were compared with published measurements on 249 pairs, whatever face was measured and with a pair's two barriers related by its measured gap, and were 0.45 eV off for electrons and 0.53 for holes (root mean square), with the largest misses on wide gaps. Their differences between two substrates under one metal beat predicting none, though for electrons only narrowly without the gaps of over 5 eV, but those between two metals on one substrate didn't: they were 0.44 eV off against 0.38, though 70% of those measured at 0.2 eV or more had the right sign. The works were compared with those of 62 pairs, mostly from liquid drops on ceramics or glass and then raised by 28% (the median by which the solid metals' calculated surface energies exceed their liquids' measured surface tensions), and were 0.76 J/m² too high on average, most of all on nitrides, SiC and diamond, and their differences were worse than predicting none (1.04 against 0.54 J/m²). The dipole is unchecked. Where two metals' barriers were calculated to differ by 0.65 eV or more, the measured difference was typically a third of that, so a ranking of metals is the calculation's, and may not hold in real contacts. The 25 electron barriers that were calculated at 0.6 eV or less, with 1.5 eV or more for holes, were 0.5 eV too low on average. About a fifth of the library was added after this comparison: most of its magnets, ordered alloys and semimetals, every crystal of over 24 atoms, and those with Pr, Nd or a noble gas. Eleven electron barriers with those metals, seven of them Cr's, were then 0.77 eV off, or 0.43 without Cr on BN, which was 2.2 eV too low. Three more were stopped unfinished.", "properties": {"electron barrier": {"bar": "missed, with an error in a change of substrate of 0.63 eV, against a bar of 0.40 and 1.31 for predicting no change", "least_change_taken_as_resolved": "0.65 eV"}, "hole barrier": {"bar": "missed, with an error in a change of substrate of 0.80 eV, against a bar of 0.40 and 1.71 for predicting no change", "least_change_taken_as_resolved": "0.8 eV"}}, "failed": {"a barrier's change between two metals on one substrate": "an error of 0.44 eV, against a bar of 0.40 and 0.38 for predicting no change", "work of separation": "an error in a change of 1.04 J/m², against a bar of 0.45 and 0.54 for predicting no change"}}, "known_limit": "Against measurements of liquid metals on crystals with a gap, this method's works of separation did worse than predicting no change. They are those of ideal, clean faces, and can be many times the measured ones, above all on diamond, SiC and nitrides. Our DFT code often warns that a k-mesh, which is shifted off Γ, lacks the crystal's symmetry. For 107 bulk crystals with that warning, the HSE06 gaps were within 0.1 eV of VASP's. Its effect on the slabs is untested.", "warnings": ["Nothing tests how far the two crystals would react in time, or whether this interface could be grown. Other faces, endings or oxygen contents can give very different values."], "substrate": {"formula": "CaO", "space_group": "Fm-3m", "lattice_lengths_A": [4.793, 4.793, 4.793], "face": "(100)", "cells_in_the_ending": 1, "outer_planes_before_relaxing": "CaO, CaO at 2.4 Å", "on_the_relaxed_bare_face": "each element's outermost atom lies at a depth of 0.0 Å for Ca and 0.0 Å for O", "hse06_gap_eV": 5.31, "r2scan_rvv10_gap_without_spin_orbit_coupling_eV": 4.16, "spin_orbit_coupling_included": false, "bare_ionisation_energy_eV": 5.2, "bare_electron_affinity_eV": -0.12}, "film": {"formula": "YPt2", "space_group": "Fd-3m", "lattice_lengths_A": [7.633, 7.633, 7.633], "face": "(100)", "cells_in_the_ending": 1, "outer_planes_before_relaxing": "Pt, Y at 1.0 Å, Pt₂ at 1.9 Å, Y at 2.9 Å (the cut goes through a plane of Pt₂, and leaves it partly filled, with Pt)", "on_the_relaxed_bare_face": "each element's outermost atom lies at a depth of 0.0 Å for Pt and 0.5 Å for Y", "note": "The lattice lengths are the unstrained crystal's, and the bare levels the strained film's.", "bare_work_function_eV": 3.96}, "fit": "2 cells of YPt₂(100) on 5 of CaO(100), with [010] along [01-3], in 57.4 Å² and 122 atoms; the film is strained by −0.7% and −0.7% in the plane and +0.9% along its normal", "values": {"electron_barrier_eV": 2.05, "hole_barrier_eV": 3.27, "work_of_separation_J_per_m2": 1.11, "shortest_distance_across_A": 2.24, "interface_dipole_eV": 2.03}, "standard_errors": {"work_of_separation_J_per_m2": 0.01, "electron_barrier_eV": 0.18, "hole_barrier_eV": 0.18, "interface_dipole_eV": 0.25, "shortest_distance_across_A": 0.03}, "definitions": {"electron_barrier_eV": "The substrate's conduction edge less the Fermi level.", "hole_barrier_eV": "The Fermi level less the substrate's valence edge.", "work_of_separation_J_per_m2": "The energy to part the interface into two relaxed slabs, with the film still strained.", "shortest_distance_across_A": "The shortest distance between an atom of the substrate and one of the film.", "interface_dipole_eV": "How far joining raises the film's levels against the substrate's, from where a common vacuum level puts them.", "standard_errors": "Rough allowances for tied endings, a field in a slab, charge in r²SCAN's bands or a semimetal's gap on the k-mesh. They aren't statistical, and leave out the method's own error."}, "search": ["the learned potential PET-MAD, with D3's dispersion, relaxed 30 placings of 3 pairs of endings, and has a work of separation of 1.24 J/m² for this one", "CaO ends, before relaxing and in one cell of its face, in CaO, CaO at 2.4 Å", "YPt₂ ends, before relaxing and in one cell of its face, in Pt, Y at 1.0 Å, Pt₂ at 1.9 Å, Y at 2.9 Å (the cut goes through a plane of Pt₂, and leaves it partly filled, with Pt)"], "other_endings": ["in the same DFT with YPt₂ ending in Y, Pt₂ at 1.0 Å, Y at 1.9 Å, Pt₂ at 2.9 Å, which ranks 0.04 J/m² behind: electron barrier 1.68 eV, hole barrier 3.63 eV, dipole +1.53 eV and work of separation 1.13 J/m², with a bare work function of 3.10 eV for YPt₂ and Y–O nearest across (its joined cell's furthest atom, of Y, moved 1.10 Å)", "in the same DFT with YPt₂ ending in Pt₂, Y at 1.0 Å, Pt₂ at 1.9 Å, Y at 2.9 Å, which ranks 0.07 J/m² behind: electron barrier 2.19 eV, hole barrier 3.12 eV, dipole +2.37 eV and work of separation 1.11 J/m², with a bare work function of 4.45 eV for YPt₂ and Y–O nearest across (its joined cell's furthest atom, of Y, moved 0.80 Å)", "another pair of endings ties with the first, in this ranking or in the potential's alone, so its values could have come first"], "bonding": "shortest distance across 2.24 Å (Y–O, the film's atom first); contacts within 1.17 times their covalent radii and 0.7 Å of both atoms' shortest: Y–O 3.5 per nm² at 2.24–2.25 Å, Pt–Ca 8.7 per nm² at 2.93–3.58 Å", "structure": {"cell_A": [[3.389, 6.778, 0.0], [-6.778, 3.389, 0.0], [0.0, 0.0, 44.8]], "symbols": "Ca O Ca O Ca O Ca O Ca O Ca O Ca O Ca O Ca O Ca O Ca O Ca O Ca O Ca O Ca O Ca O Ca O Ca O Ca O Ca O Ca O Ca O Ca O Ca O Ca O Ca O Ca O Ca O Ca O Ca O Ca O Ca O Ca O Ca O Ca O Ca O Ca O Ca O Ca O Ca O Pt Y Pt Pt Y Pt Pt Y Pt Pt Y Pt Pt Y Pt Pt Y Pt Pt Y Pt Pt Y Pt Pt Y Pt Pt Y Pt Pt Y Pt Pt Y Pt Pt Y Pt Pt Y Pt", "substrate_atoms": 80, "positions_from_the_learned_potential_A": [[-1.69, 5.08, 6.7], [-3.39, 3.39, 6.73], [-3.39, 3.39, 9.06], [-1.7, 5.08, 9.07], [-1.69, 5.08, 11.45], [-3.39, 3.39, 11.45], [-3.39, 3.39, 13.85], [-1.69, 5.08, 13.85], [-1.69, 5.08, 16.25], [-3.39, 3.39, 16.25], [-3.39, 3.39, 18.64], [-1.69, 5.08, 18.64], [-1.68, 5.09, 21.06], [-3.4, 3.39, 21.04], [-3.39, 3.37, 23.43], [-1.57, 5.04, 23.69], [-1.69, 8.47, 6.7], [-3.39, 6.78, 6.73], [-3.39, 6.78, 9.06], [-1.7, 8.47, 9.07], [-1.69, 8.47, 11.45], [-3.39, 6.78, 11.45], [-3.39, 6.78, 13.85], [-1.69, 8.47, 13.85], [-1.69, 8.47, 16.25], [-3.39, 6.78, 16.25], [-3.39, 6.78, 18.64], [-1.69, 8.47, 18.64], [-1.72, 8.46, 21.06], [-3.34, 6.77, 21.09], [-3.51, 6.69, 23.6], [-1.79, 8.46, 23.73], [-5.08, 5.08, 6.7], [-3.39, 10.16, 6.73], [-3.39, 10.17, 9.06], [-5.08, 5.08, 9.07], [-5.08, 5.08, 11.45], [-6.78, 3.39, 11.45], [-6.78, 3.39, 13.85], [-5.08, 5.08, 13.85], [-5.08, 5.08, 16.25], [-6.78, 3.39, 16.25], [3.39, 6.78, 18.64], [-5.08, 5.08, 18.64], [-5.06, 5.08, 20.98], [-3.38, 10.15, 21.03], [-0.06, 0.14, 23.39], [-5.08, 5.06, 23.21], [1.7, 5.08, 6.7], [-0.0, 3.39, 6.73], [0.0, 3.39, 9.06], [1.69, 5.08, 9.07], [1.69, 5.08, 11.45], [0.0, 3.39, 11.45], [0.0, 3.39, 13.85], [1.69, 5.08, 13.85], [1.69, 5.08, 16.25], [0.0, 3.39, 16.25], [0.0, 3.39, 18.64], [1.69, 5.08, 18.64], [1.71, 5.08, 21.03], [-0.0, 3.42, 21.01], [0.09, 3.3, 23.35], [1.73, 5.05, 23.3], [-1.69, 1.69, 6.7], [-0.0, 6.78, 6.73], [0.0, 6.78, 9.06], [-1.7, 1.69, 9.07], [-1.69, 1.69, 11.45], [0.0, 6.78, 11.45], [0.0, 6.78, 13.85], [-1.69, 1.69, 13.85], [-1.69, 1.69, 16.25], [0.0, 6.78, 16.25], [0.0, 6.78, 18.64], [-1.69, 1.69, 18.64], [-1.71, 1.71, 20.98], [-0.04, 6.79, 21.09], [0.07, 6.88, 23.5], [-1.7, 1.76, 23.23], [-4.11, 8.61, 38.1], [-4.09, 5.79, 37.6], [-6.07, 3.67, 36.69], [-0.17, 2.9, 36.69], [1.82, 4.93, 35.6], [-5.28, 5.39, 34.78], [-2.73, 6.24, 34.77], [-0.68, 4.1, 33.77], [-4.45, 7.08, 32.86], [-3.6, 4.53, 32.86], [0.21, 1.57, 31.89], [-3.6, 8.77, 30.93], [0.63, 4.53, 30.93], [-4.04, 5.73, 29.97], [-6.04, 3.72, 28.97], [-0.26, 2.77, 29.01], [1.8, 4.97, 28.19], [0.92, 2.88, 26.57], [-3.12, 6.45, 27.22], [-1.25, 4.7, 25.87], [-4.15, 4.3, 26.08], [-2.42, 3.52, 38.1], [0.99, 7.48, 37.6], [-0.99, 5.36, 36.69], [-1.87, 7.99, 36.69], [-3.27, 3.24, 35.6], [-0.2, 7.08, 34.78], [-1.03, 1.16, 34.77], [-2.37, 9.18, 33.77], [-2.76, 1.99, 32.86], [1.48, 6.23, 32.86], [-1.48, 6.65, 31.89], [-1.91, 3.69, 30.93], [-4.45, 2.84, 30.93], [1.1, 7.47, 30.08], [-1.2, 5.34, 28.99], [-1.83, 7.91, 29.07], [-3.1, 3.01, 28.14], [-0.16, 7.01, 27.1], [-1.04, 0.99, 27.08], [-2.14, 8.74, 25.92], [1.65, 5.57, 25.53]], "relaxed_positions_A": [[-1.69, 5.08, 6.7], [-3.39, 3.39, 6.73], [-3.39, 3.39, 9.06], [-1.7, 5.08, 9.07], [-1.69, 5.08, 11.45], [-3.39, 3.39, 11.45], [-3.39, 3.39, 13.85], [-1.69, 5.08, 13.85], [-1.69, 5.08, 16.25], [-3.39, 3.39, 16.25], [-3.39, 3.39, 18.64], [-1.69, 5.08, 18.64], [-1.68, 5.09, 21.07], [-3.39, 3.38, 21.04], [-3.39, 3.37, 23.46], [-1.57, 5.03, 23.71], [-1.69, 8.47, 6.7], [-3.39, 6.78, 6.73], [-3.39, 6.78, 9.06], [-1.7, 8.47, 9.07], [-1.69, 8.47, 11.45], [-3.39, 6.78, 11.45], [-3.39, 6.78, 13.85], [-1.69, 8.47, 13.85], [-1.69, 8.47, 16.25], [-3.39, 6.78, 16.25], [-3.39, 6.78, 18.64], [-1.69, 8.47, 18.64], [-1.72, 8.46, 21.06], [-3.34, 6.76, 21.08], [-3.51, 6.71, 23.57], [-1.78, 8.45, 23.74], [-5.08, 5.08, 6.7], [-3.39, 10.16, 6.73], [-3.39, 10.17, 9.06], [-5.08, 5.08, 9.07], [-5.08, 5.08, 11.45], [-6.78, 3.39, 11.45], [-6.78, 3.39, 13.85], [-5.08, 5.08, 13.85], [-5.08, 5.08, 16.25], [-6.78, 3.39, 16.25], [3.39, 6.78, 18.64], [-5.08, 5.08, 18.64], [-5.06, 5.07, 20.99], [-3.38, 10.15, 21.02], [-0.08, 0.12, 23.41], [-5.08, 5.04, 23.22], [1.7, 5.08, 6.7], [-0.0, 3.39, 6.73], [0.0, 3.39, 9.06], [1.69, 5.08, 9.07], [1.69, 5.08, 11.45], [0.0, 3.39, 11.45], [0.0, 3.39, 13.85], [1.69, 5.08, 13.85], [1.69, 5.08, 16.25], [0.0, 3.39, 16.25], [0.0, 3.39, 18.64], [1.69, 5.08, 18.64], [1.7, 5.08, 21.02], [-0.0, 3.41, 21.01], [0.1, 3.3, 23.37], [1.72, 5.07, 23.25], [-1.69, 1.69, 6.7], [-0.0, 6.78, 6.73], [0.0, 6.78, 9.06], [-1.7, 1.69, 9.07], [-1.69, 1.69, 11.45], [0.0, 6.78, 11.45], [0.0, 6.78, 13.85], [-1.69, 1.69, 13.85], [-1.69, 1.69, 16.25], [0.0, 6.78, 16.25], [0.0, 6.78, 18.64], [-1.69, 1.69, 18.64], [-1.71, 1.71, 20.99], [-0.04, 6.79, 21.08], [0.1, 6.84, 23.52], [-1.7, 1.76, 23.23], [-4.13, 8.64, 38.12], [-4.11, 5.82, 37.61], [-6.09, 3.7, 36.7], [-0.19, 2.94, 36.7], [1.8, 4.97, 35.61], [-5.3, 5.42, 34.8], [-2.74, 6.27, 34.79], [-0.69, 4.13, 33.79], [-4.47, 7.11, 32.87], [-3.62, 4.57, 32.87], [0.19, 1.6, 31.91], [-3.62, 8.81, 30.95], [0.62, 4.57, 30.95], [-4.05, 5.73, 29.99], [-6.08, 3.78, 28.97], [-0.29, 2.83, 28.98], [1.8, 5.0, 28.26], [0.91, 2.92, 26.56], [-3.15, 6.45, 27.23], [-1.27, 4.71, 25.91], [-4.2, 4.31, 26.11], [-2.44, 3.56, 38.12], [0.97, 7.52, 37.61], [-1.01, 5.4, 36.7], [-1.89, 8.02, 36.7], [-3.28, 3.27, 35.61], [-0.22, 7.12, 34.8], [-1.05, 1.19, 34.79], [-2.39, 9.22, 33.79], [-2.77, 2.03, 32.87], [1.46, 6.26, 32.87], [-1.5, 6.69, 31.91], [-1.93, 3.72, 30.95], [-4.47, 2.87, 30.95], [1.08, 7.51, 30.12], [-1.24, 5.41, 29.01], [-1.86, 7.96, 29.05], [-3.13, 3.01, 28.15], [-0.13, 7.03, 27.09], [-1.02, 1.04, 27.02], [-2.14, 8.73, 25.94], [1.67, 5.46, 25.64]], "largest_force_eV_per_A": 0.064}, "run_times": ["structure search with the learned potential PET-MAD and D3 (122 atoms): 129 s on 16 vCPUs (Intel Xeon).", "r²SCAN+rVV10 potentials and edges of a bulk crystal in our DFT code (2 atoms): 4 s on 16 vCPUs (AMD EPYC).", "HSE06 band edges of a bulk crystal in our DFT code (2 atoms): 9 s on 16 vCPUs (AMD EPYC).", "r²SCAN+rVV10 relaxation of a slab in our DFT code, 7 runs (42 to 122 atoms): 39 to 456 s each on 16 vCPUs (AMD EPYC, Intel Xeon).", "r²SCAN+rVV10 single point of a slab in our DFT code, 7 runs (42 to 122 atoms): 30 to 586 s each on 16 vCPUs (AMD EPYC, Intel Xeon)."]}